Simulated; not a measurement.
{"material": "Pm-3m Mg₃NF₃(100) on I-42d CuAlTe₂(001)", "family": "junctions of semiconductors and insulators", "design": {"substrate": "CuAlTe2", "film": "Mg3NF3", "fit": 1}, "method": "One abrupt interface between two stoichiometric slabs in vacuum, at 0 K, with the film strained to the substrate. Indices are on the axes of each space group's standard setting. Each crystal was relaxed beforehand in r²SCAN+rVV10 in VASP. The learned potential PET-MAD ranked its faces and endings, and with D3 chose the arrangement, and but for magnetic metals and some other magnets set the film's thinning and inner displacements and each slab's far face, which DFT holds as they are. r²SCAN+rVV10 in our DFT code (PAW, 480 eV, dipole correction) relaxed up to 6 Å on each side of the interface, and the same atoms of each slab alone, for up to three pairs of endings. The values are those of the pair with the highest work of separation less the cost of its two cuts, which is the potential's less what the bare slabs gain in DFT. Band edges are those of the unstrained bulk crystals in HSE06, plus any spin–orbit shift from r²SCAN in VASP, lined up by the atoms' potentials in each slab's middle, and followed to the interface along any field there.", "check_against_measurements": {"summary": "The valence offsets were compared with published measurements on 103 pairs, whatever face was measured, and the conduction offsets on 40, many of them derived from measured gaps. They were 0.91 and 0.93 eV off (root mean square). Half of the valence offsets were within 0.38 eV, but 19 missed by over 1 eV, and the worst by 3.9 eV. Sorted afterwards, those with a face that is said to be made neutral by a partly filled plane, or with a warning of a field, did no better than predicting no change, and those with a gap of over 6 eV were about 1.2 eV off. The work and the dipole are unchecked. About a fifth of the library was added after this comparison: most of its magnets, ordered alloys and semimetals, every crystal of over 24 atoms, and those with Pr, Nd or a noble gas.", "properties": {"valence offset": {"bar": "missed, with a mean error in a change of 0.92 eV, against a bar of 0.35 and 1.76 for predicting no change", "least_change_taken_as_resolved": "0.95 eV"}, "conduction offset": {"bar": "missed, with a mean error in a change of 0.70 eV, against a bar of 0.35 and 1.42 for predicting no change", "least_change_taken_as_resolved": "0.95 eV"}}}, "known_limit": "Our DFT code often warns that a k-mesh, which is shifted off Γ, lacks the crystal's symmetry. For 107 bulk crystals with that warning, the HSE06 gaps were within 0.1 eV of VASP's. Its effect on the slabs is untested.", "warnings": ["Nothing tests how far the two crystals would react in time, or whether this interface could be grown. Other faces, endings or oxygen contents can give very different values."], "caution": "Some of these results are doubtful; see the notes after them.", "substrate": {"formula": "CuAlTe2", "space_group": "I-42d", "lattice_lengths_A": [6.017, 6.017, 11.96], "face": "(001)", "cells_in_the_ending": 1, "outer_planes_before_relaxing": "Te, CuAl at 1.5 Å, Te₂ at 3.0 Å (the cut goes through a plane of Te₂, and leaves it partly filled, with Te)", "on_the_relaxed_bare_face": "each element's outermost atom lies at a depth of 0.0 Å for Te, 2.0 Å for Cu and 2.1 Å for Al", "hse06_gap_eV": 2.11, "r2scan_rvv10_gap_without_spin_orbit_coupling_eV": 1.69, "spin_orbit_coupling_included": true, "bare_ionisation_energy_eV": 5.92, "bare_electron_affinity_eV": 3.81}, "film": {"formula": "Mg3NF3", "space_group": "Pm-3m", "lattice_lengths_A": [4.181, 4.181, 4.181], "face": "(100)", "cells_in_the_ending": 1, "outer_planes_before_relaxing": "Mg₂NF, MgF₂ at 2.1 Å", "on_the_relaxed_bare_face": "each element's outermost atom lies at a depth of 0.0 Å for F, 0.2 Å for Mg and 0.2 Å for N", "note": "The lattice lengths are the unstrained crystal's, and the bare levels the strained film's.", "hse06_gap_eV": 5.48, "r2scan_rvv10_gap_without_spin_orbit_coupling_eV": 4.52, "spin_orbit_coupling_included": false, "bare_ionisation_energy_eV": 6.11, "bare_electron_affinity_eV": 0.63}, "fit": "2 cells of Mg₃NF₃(100) on 1 of CuAlTe₂(001), with [01-1] along [100], in 36.2 Å² and 98 atoms; the film is strained by +1.8% and +1.8% in the plane and −0.6% along its normal", "values": {"valence_offset_eV": -1.26, "conduction_offset_eV": 2.11, "work_of_separation_J_per_m2": 0.3, "shortest_distance_across_A": 2.83, "interface_dipole_eV": -1.07, "alignment": "straddling (type I), with the lower conduction edge in CuAlTe₂ and the higher valence edge in CuAlTe₂"}, "standard_errors": {}, "definitions": {"valence_offset_eV": "The film's valence edge less the substrate's.", "conduction_offset_eV": "The film's conduction edge less the substrate's.", "work_of_separation_J_per_m2": "The energy to part the interface into two relaxed slabs, with the film still strained.", "shortest_distance_across_A": "The shortest distance between an atom of the substrate and one of the film.", "interface_dipole_eV": "How far joining raises the film's levels against the substrate's, from where a common vacuum level puts them."}, "search": ["the learned potential PET-MAD, with D3's dispersion, relaxed 32 placings of 2 pairs of endings, and has a work of separation of 0.25 J/m² for this one", "CuAlTe₂ ends, before relaxing and in one cell of its face, in Te, CuAl at 1.5 Å, Te₂ at 3.0 Å (the cut goes through a plane of Te₂, and leaves it partly filled, with Te)", "Mg₃NF₃ ends, before relaxing and in one cell of its face, in Mg₂NF, MgF₂ at 2.1 Å"], "other_endings": ["in the same DFT with Mg₃NF₃ ending in MgF₂, Mg₂NF at 2.1 Å, which ranks 0.11 J/m² behind: valence offset +0.60 eV, conduction offset +3.97 eV, dipole −0.05 eV and work of separation 0.18 J/m², with a bare ionisation energy of 5.28 eV for Mg₃NF₃ and F–Te nearest across (its joined cell's furthest atom, of Cu, moved 0.88 Å; less sure, for a field in a slab)"], "bonding": "shortest distance across 2.83 Å (N–Te, the film's atom first); contacts within 1.17 times their covalent radii and 0.7 Å of both atoms' shortest: none", "structure": {"cell_A": [[6.017, 0.0, 0.0], [0.0, 6.017, 0.0], [0.0, 0.0, 57.6]], "symbols": "Te Cu Al Te Te Cu Al Te Te Cu Al Te Te Cu Al Te Te Cu Al Te Te Cu Al Te Te Cu Al Te Mg F F Mg Mg N F Mg F F Mg Mg N F Mg F F Mg Mg N F Mg F F Mg Mg N F Mg F F Mg Mg N F Mg F F Mg Mg N F Mg F F Mg Mg N F Mg F F Mg Mg N F Mg F F Mg Mg N F Mg F F Mg Mg N F", "substrate_atoms": 28, "positions_from_the_learned_potential_A": [[4.41, 4.87, 7.13], [3.63, 3.64, 9.13], [5.47, 5.57, 9.22], [1.52, 4.51, 10.45], [4.42, 1.6, 10.49], [2.99, 6.02, 11.95], [0.03, 3.0, 11.99], [4.51, 4.57, 13.48], [1.5, 1.45, 13.48], [0.0, 0.0, 14.97], [3.01, 3.01, 14.97], [4.57, 1.5, 16.47], [1.45, 4.51, 16.47], [0.0, 3.01, 17.96], [3.01, 0.0, 17.96], [1.5, 1.56, 19.46], [4.51, 4.46, 19.46], [3.01, 3.01, 20.95], [0.0, 0.0, 20.95], [1.56, 4.51, 22.45], [4.46, 1.5, 22.45], [3.01, 6.01, 23.99], [6.01, 2.98, 23.92], [4.66, 4.63, 25.45], [1.54, 1.54, 25.46], [0.71, 5.45, 26.75], [2.52, 3.68, 26.61], [1.89, 4.69, 28.83], [4.94, 2.1, 50.4], [3.44, 3.61, 50.47], [0.43, 3.61, 50.47], [0.43, 3.61, 48.39], [3.44, 3.6, 48.39], [4.94, 2.1, 48.37], [4.94, 5.11, 48.36], [4.95, 2.1, 46.29], [3.44, 3.61, 46.29], [0.43, 3.61, 46.29], [0.43, 3.61, 44.21], [3.44, 3.61, 44.21], [4.95, 2.1, 44.21], [4.95, 5.11, 44.21], [4.95, 2.1, 42.14], [3.44, 3.61, 42.14], [0.43, 3.61, 42.14], [0.43, 3.61, 40.06], [3.44, 3.61, 40.06], [4.95, 2.1, 40.06], [4.95, 5.11, 40.06], [4.95, 2.1, 37.98], [3.44, 3.61, 37.98], [0.43, 3.61, 37.98], [0.43, 3.6, 35.9], [3.44, 3.61, 35.9], [4.95, 2.1, 35.91], [4.95, 5.11, 35.91], [4.95, 2.12, 33.81], [3.44, 3.6, 33.82], [0.43, 3.6, 33.82], [0.42, 3.6, 31.65], [3.44, 3.6, 31.69], [4.94, 2.09, 31.74], [4.94, 5.1, 31.57], [1.93, 5.11, 50.4], [0.43, 0.6, 50.47], [3.44, 0.6, 50.47], [3.44, 0.6, 48.39], [0.43, 0.6, 48.39], [1.94, 5.11, 48.37], [1.93, 2.1, 48.36], [1.94, 5.11, 46.29], [0.43, 0.6, 46.29], [3.44, 0.6, 46.29], [3.44, 0.6, 44.21], [0.43, 0.6, 44.21], [1.94, 5.11, 44.21], [1.94, 2.1, 44.21], [1.94, 5.11, 42.14], [0.43, 0.6, 42.14], [3.44, 0.6, 42.14], [3.44, 0.6, 40.06], [0.43, 0.6, 40.06], [1.94, 5.11, 40.06], [1.94, 2.1, 40.06], [1.94, 5.11, 37.98], [0.43, 0.6, 37.98], [3.44, 0.6, 37.98], [3.43, 0.61, 35.89], [0.43, 0.59, 35.9], [1.94, 5.11, 35.91], [1.94, 2.1, 35.91], [1.93, 5.1, 33.82], [0.42, 0.59, 33.83], [3.44, 0.6, 33.83], [3.44, 0.6, 31.71], [0.42, 0.6, 31.73], [1.93, 5.12, 31.76], [1.93, 2.09, 31.6]], "relaxed_positions_A": [[4.41, 4.87, 7.13], [3.63, 3.64, 9.13], [5.47, 5.57, 9.22], [1.52, 4.51, 10.45], [4.42, 1.6, 10.49], [2.99, 6.02, 11.95], [0.03, 3.0, 11.99], [4.51, 4.57, 13.48], [1.5, 1.45, 13.48], [0.0, 0.0, 14.97], [3.01, 3.01, 14.97], [4.57, 1.5, 16.47], [1.45, 4.51, 16.47], [0.0, 3.01, 17.96], [3.01, 0.0, 17.96], [1.5, 1.56, 19.46], [4.51, 4.46, 19.46], [3.01, 3.01, 20.95], [0.0, 0.0, 20.95], [1.56, 4.51, 22.45], [4.46, 1.5, 22.45], [3.03, 6.02, 23.98], [6.02, 2.98, 23.94], [4.62, 4.61, 25.46], [1.55, 1.53, 25.48], [0.64, 5.47, 26.76], [2.43, 3.73, 26.65], [1.84, 4.8, 28.89], [4.95, 2.08, 50.35], [3.44, 3.58, 50.42], [0.43, 3.58, 50.42], [0.43, 3.58, 48.34], [3.44, 3.58, 48.34], [4.95, 2.08, 48.31], [4.95, 5.09, 48.3], [4.95, 2.08, 46.24], [3.44, 3.58, 46.24], [0.44, 3.58, 46.24], [0.44, 3.58, 44.16], [3.45, 3.58, 44.16], [4.95, 2.08, 44.16], [4.95, 5.09, 44.16], [4.95, 2.08, 42.08], [3.45, 3.58, 42.08], [0.44, 3.58, 42.08], [0.44, 3.58, 40.01], [3.45, 3.58, 40.01], [4.95, 2.08, 40.01], [4.95, 5.09, 40.01], [4.95, 2.08, 37.93], [3.45, 3.58, 37.93], [0.44, 3.58, 37.93], [0.44, 3.58, 35.84], [3.45, 3.58, 35.85], [4.95, 2.08, 35.85], [4.95, 5.09, 35.85], [4.96, 2.09, 33.76], [3.44, 3.59, 33.76], [0.44, 3.59, 33.76], [0.43, 3.57, 31.59], [3.46, 3.57, 31.65], [4.95, 2.08, 31.69], [4.95, 5.09, 31.52], [1.94, 5.08, 50.35], [0.43, 0.57, 50.42], [3.44, 0.58, 50.42], [3.44, 0.57, 48.34], [0.43, 0.57, 48.34], [1.94, 5.09, 48.31], [1.94, 2.08, 48.3], [1.94, 5.09, 46.24], [0.44, 0.57, 46.24], [3.44, 0.57, 46.24], [3.45, 0.57, 44.16], [0.44, 0.57, 44.16], [1.94, 5.09, 44.16], [1.94, 2.08, 44.16], [1.94, 5.09, 42.08], [0.44, 0.57, 42.08], [3.45, 0.57, 42.08], [3.45, 0.57, 40.01], [0.44, 0.57, 40.01], [1.94, 5.09, 40.01], [1.94, 2.08, 40.01], [1.94, 5.09, 37.93], [0.44, 0.57, 37.93], [3.45, 0.57, 37.93], [3.45, 0.58, 35.84], [0.44, 0.58, 35.85], [1.94, 5.09, 35.85], [1.94, 2.08, 35.85], [1.94, 5.08, 33.77], [0.44, 0.57, 33.76], [3.44, 0.57, 33.76], [3.46, 0.59, 31.64], [0.43, 0.59, 31.66], [1.95, 5.09, 31.7], [1.95, 2.07, 31.53]], "largest_force_eV_per_A": 0.077}, "notes_on_the_results": {"warnings": ["CuAlTe₂'s bare levels, and so the dipole, are those of its partly filled plane, and may be far from a real surface's. So may the line-up, where the crystals hardly bond."]}, "run_times": ["structure search with the learned potential PET-MAD and D3 (98 atoms): 284 s on 16 vCPUs (AMD EPYC).", "r²SCAN+rVV10 potentials and edges of a bulk crystal in our DFT code, 2 runs (7 to 8 atoms): 8 to 17 s each on 16 vCPUs (AMD EPYC, Intel Xeon).", "HSE06 band edges of a bulk crystal in our DFT code, 2 runs (7 to 8 atoms): 4 to 17 s each on 16 vCPUs (AMD EPYC, Intel Xeon).", "r²SCAN+rVV10 relaxation of a slab in our DFT code, 5 runs (28 to 98 atoms): 66 to 863 s each on 16 vCPUs (AMD EPYC, Intel Xeon).", "r²SCAN+rVV10 single point of a slab in our DFT code, 5 runs (28 to 98 atoms): 32 to 251 s each on 16 vCPUs (Intel Xeon)."]}